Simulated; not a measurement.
{"title": "Diffusion of N through β-W, as an interstitial", "series": ["Light impurities in β-W, between the sites", "N in elemental metals, between the sites"], "method": "Plane-wave PAW DFT in VASP 6.6.1, in a neutral periodic cell of the ideal crystal, of fixed size, with no spin–orbit coupling. The supercells have no spin, though PBEsol tested the guest's main structures for a moment. The learned potentials PET-OMat-S 1.0 and PET-MAD-S 1.6 proposed structures and shaped the optimiser's steps, and give none of the values. r²SCAN relaxed them with quicker settings: a coarse 2×2×2 k-mesh, a smearing of 0.2 eV, a cutoff of 400 eV, and softer PAW datasets, some with fewer semicore shells. Those also gave the guest's force constants, by central differences with the host held still. Its final energies are single points at 500 eV, with the recommended or harder datasets, on a 4×4×4 mesh in the coarse mesh's density (Harris's energy), extrapolated from a smearing of 0.1 eV to none. For those each structure was given any symmetry that it had within 0.1 Å, and stretched to those datasets' lattice, which was relaxed at 800 eV. r²SCAN+rVV10, PBEsol and RPBE gave single points at those structures on the coarse mesh, stretched to each one's own lattice (for r²SCAN+rVV10 only to first order, by the pressure), and take r²SCAN's correction for the mesh and its force constants. Each relaxed its own gases and elements.", "search": "Between them the potentials found 3 forms and tried 28 paths. r²SCAN's runs on those that could matter numbered 79 for single points, 2 for relaxations and 3 for searches for saddles. Each new saddle that converged was followed down to its ends. Twenty random cases were searched again, harder and from another seed but with the same potentials. They gave no path that was over 0.02 eV (1%) lower. The guest may push out a host atom that stays near, but the crystal has no other defect. In a real film, grain boundaries are often much faster than the lattice.", "definitions": "A migration barrier is the highest saddle of the lowest path found on which the guest can travel without end in those directions, over its lowest form. Directions are on the conventional cell's three axes. The diffusivity is a lone interstitial's, from harmonic transition-state theory for each hop found, summed over the crystal's network of them. It counts only the guest's own vibrations, and leaves out the host's, tunnelling, recrossing, expansion, melting and changes of phase. The theory fails where a barrier is under a few kT, and an error of 0.1 eV is 0.75 decades at 400 °C. The activation energy and D₀ are those of the tangent to ln D against 1/kT. The permeability is the interstitials' steady flux times a film's thickness, with 1 bar of each named gas on one side and no guest on the other. It assumes a dilute solution, surfaces in equilibrium with the gases, and that no compound of the guest forms, so under a reactive gas it's only a coefficient, to be scaled down to the guest's real activity. A relaxation volume is the defect's swelling of the crystal at a fixed shape: the rise in the cell's pressure times its volume, over the bulk modulus for an even scaling of the perfect crystal. A free crystal's can differ much where the crystal is anisotropic or its atoms shift under pressure, and a small one even in sign. The strain energy is roughly what the even swelling would release, and hasn't been taken off.", "known_errors": "The main method was set against measurements of B, C, N or O in metals, few of which are the metals of chips: 17 activation energies were off by 11% on average (0.16 eV, at worst 0.59, and 8 too high), and their changes between hosts by 43%, with the right sign in 26 of the 27 large ones; 14 diffusivities were off by 1.3 decades on average (at worst 2.8, and 2 too high). That missed our marks for the diffusivities. Any other quantity here is unchecked. In tests, a still finer mesh moved barriers by up to 0.04 eV (3%) in eight cases, harder datasets at 600 eV by up to 0.01 eV (1%) in six, and a self-consistent density by as much in five. The fine mesh's own correction can be 0.2 eV (about 10%), so the path that the coarse one chose may not be quite the lowest. The cell's size wasn't tested. Relaxation volumes come from the coarse mesh, and were up to 12% off for five interstitials, and probably about 20% for copper's vacancy, though one doubtful test gave 50%. A hop that seemed to lie well under the highest had only one single point, which can miss its top.", "doubts": ["Some of these results are doubtful; see the notes after them."], "host": {"name": "β-W", "structure": "A15 (the β phase)", "space_group": "Pm-3n (223)", "r²SCAN lattice constants, Å": [5.061, 5.061, 5.061], "r²SCAN bulk modulus, under a uniform stretch with no relaxation, GPa": 316, "supercell": "128 sites, about 14 Å or more from their images"}, "traps": "In r²SCAN, a vacancy binds this guest by 1.15 eV. Such traps lower the effective diffusivity, but not the steady permeation by interstitials.", "values": {"migration barrier in all three dimensions, eV": {"static": {"r²SCAN": 1.17, "r²SCAN+rVV10": 1.18, "PBEsol": 1.19, "RPBE": 1.12}, "with zero-point energies": {"r²SCAN": 1.13, "r²SCAN+rVV10": 1.14, "PBEsol": 1.15, "RPBE": 1.08}}, "agreement": "r²SCAN, r²SCAN+rVV10, PBEsol and RPBE put the lowest static barrier from 1.12 to 1.19 eV, a spread of 6% of r²SCAN's value.", "diffusivity": {"log₁₀ D, with D in m²/s": {"100 °C": {"r²SCAN": -21.8, "r²SCAN+rVV10": -22.0, "PBEsol": -22.2, "RPBE": -21.1}, "400 °C": {"r²SCAN": -14.8, "r²SCAN+rVV10": -14.9, "PBEsol": -15.0, "RPBE": -14.5}, "800 °C": {"r²SCAN": -11.6, "r²SCAN+rVV10": -11.7, "PBEsol": -11.7, "RPBE": -11.4}}, "activation energy at 400 °C, eV": {"r²SCAN": 1.16, "r²SCAN+rVV10": 1.17, "PBEsol": 1.19, "RPBE": 1.11}, "log₁₀ D₀ at 400 °C, with D₀ in m²/s": {"r²SCAN": -6.2, "r²SCAN+rVV10": -6.2, "PBEsol": -6.2, "RPBE": -6.2}}, "log₁₀ of the permeability, in atoms m⁻¹ s⁻¹": {"under N₂": {"100 °C": {"r²SCAN": -6.9, "r²SCAN+rVV10": -5.4, "PBEsol": -1.9, "RPBE": -10.5}, "400 °C": {"r²SCAN": 4.1, "r²SCAN+rVV10": 5.0, "PBEsol": 6.9, "RPBE": 2.2}, "800 °C": {"r²SCAN": 9.3, "r²SCAN+rVV10": 9.9, "PBEsol": 11.1, "RPBE": 8.1}}, "under NH₃ and H₂": {"100 °C": {"r²SCAN": -10.2, "r²SCAN+rVV10": -8.7, "PBEsol": -8.4, "RPBE": -11.6}, "400 °C": {"r²SCAN": 4.9, "r²SCAN+rVV10": 5.7, "PBEsol": 5.8, "RPBE": 4.1}, "800 °C": {"r²SCAN": 12.1, "r²SCAN+rVV10": 12.6, "PBEsol": 12.7, "RPBE": 11.6}}}}, "the lowest form, in r²SCAN": {"form": "The guest lies 1.79 Å from the nearest site, which is one of W.", "guest's nearest atoms' distances, Å": {"W": [1.99, 1.99, 1.99, 2.1, 2.1]}, "guest's Bader charge, e": -1.54, "guest's Bader volume, Å³": 8.2, "quanta of the guest's vibrations, meV": [75, 83, 83], "relaxation volume, Å³": 6.8, "strain energy of the fixed cell, eV": 0.02, "atoms around the guest (x y z from it, Å)": "W 1.41 -1.41 0.00; W -1.41 0.00 -1.41; W 0.00 1.41 1.41; W 1.22 1.22 -1.22; W -1.22 -1.22 1.22; W 1.29 -1.30 -2.57; W 2.57 1.29 1.30; W -1.30 2.57 -1.29; W -1.29 -2.57 -1.30; W 1.30 -1.29 2.57; W -2.57 1.30 1.29"}, "path": {"about": "These hops can be repeated without end, with any steps between forms that differ by under 0.35 Å, which are taken to have no barrier and aren't listed. Energies here are r²SCAN's with the quicker settings, which can be 0.1 eV or more off, over form A, which is the lowest. A form with no energy wasn't fully relaxed in DFT, and its shape may be a learned potential's.", "forms": {"A": {"energy, eV": 0.0, "form": "The guest lies 1.79 Å from the nearest site, which is one of W.", "guest's nearest atoms' distances, Å": {"W": [1.99, 1.99, 1.99, 2.1, 2.1]}}, "B": {"energy, eV": 1.1, "form": "The guest lies 1.62 Å from the nearest site, which is one of W.", "guest's nearest atoms' distances, Å": {"W": [1.95, 1.97, 1.97, 2.09, 2.33]}}}, "hops": [{"from": "A", "to": "B", "top, eV": null, "note": "No saddle was shown to join these forms. The path is a learned potential's or a straight one, which DFT checked only by single points."}, {"from": "B", "to": "A", "top, eV": null, "note": "No saddle was shown to join these forms. The path is a learned potential's or a straight one, which DFT checked only by single points."}]}, "notes_on_the_results": {"doubts": ["The hop that limits travel in all three dimensions has no final energy, so that barrier is rougher.", "The barrier rests on a hop that DFT checked only by single points, as no descent from a saddle confirmed it. No path was found without that hop."]}, "run_times": ["a perfect crystal, relaxed in r²SCAN in VASP, 3 runs (1 to 8 atoms): 75 to 435 s each on 32 vCPUs (AMD EPYC).", "a perfect crystal, relaxed in PBEsol in VASP, 2 runs (1 to 8 atoms): 55 to 154 s each on 32 vCPUs (AMD EPYC).", "a perfect crystal, relaxed in RPBE in VASP, 2 runs (1 to 8 atoms): 168 to 237 s each on 32 vCPUs (AMD EPYC, Intel Xeon).", "a perfect crystal, relaxed in r²SCAN+rVV10 in VASP, 2 runs (1 to 8 atoms): 73 to 271 s each on 32 vCPUs (AMD EPYC).", "a reference gas, relaxed in r²SCAN in VASP, with its vibrations, 3 runs (2 to 4 atoms): 197 to 542 s each on 16 vCPUs (AMD EPYC).", "a reference gas, relaxed in PBEsol in VASP, with its vibrations, 3 runs (2 to 4 atoms): 131 to 211 s each on 16 vCPUs (AMD EPYC).", "a reference gas, relaxed in RPBE in VASP, with its vibrations, 3 runs (2 to 4 atoms): 90 to 210 s each on 16 vCPUs (AMD EPYC).", "a reference gas, relaxed in r²SCAN+rVV10 in VASP, with its vibrations, 3 runs (2 to 4 atoms): 550 to 1,448 s each on 16 vCPUs (AMD EPYC).", "single points in r²SCAN and r²SCAN+rVV10 in VASP, with Bader charges by critic2, and r²SCAN's levels on the fine mesh, 3 runs (128 to 129 atoms): 5,396 to 17,167 s each on 32 vCPUs (AMD EPYC, Intel Xeon).", "a PBEsol single point in VASP, on the coarse mesh, 3 runs (128 to 129 atoms): 1,722 to 4,911 s each on 16 vCPUs (AMD EPYC, Intel Xeon).", "a RPBE single point in VASP, on the coarse mesh, 3 runs (128 to 129 atoms): 2,218 to 2,576 s each on 16 vCPUs (AMD EPYC).", "a search for forms and paths with the learned potential PET-OMat-S 1.0, which only proposes structures (129 atoms): 448 s on 8 vCPUs (AMD EPYC).", "a search for forms and paths with the learned potential PET-MAD-S 1.6, which only proposes structures (129 atoms): 1,094 s on 8 vCPUs (Intel Xeon).", "the choice of the next runs, with any further paths from the learned potential PET-OMat-S 1.0, 18 runs: 1 to 256 s each on 4 vCPUs (AMD EPYC, Intel Xeon).", "a r²SCAN single point in VASP, to screen a proposed structure, 79 runs (129 atoms): 1,496 to 5,158 s each on 16 vCPUs (AMD EPYC, Intel Xeon).", "a r²SCAN relaxation in VASP, with the guest's force constants, 2 runs (129 atoms): 8,008 to 12,409 s each on 32 vCPUs (AMD EPYC, Intel Xeon).", "a r²SCAN search for a saddle in VASP, with the guest's force constants and a descent to its ends, 2 runs (129 atoms): 6,065 to 15,652 s each on 32 vCPUs (AMD EPYC, Intel Xeon).", "a r²SCAN search for a saddle in VASP, from an elastic band, with the guest's force constants and a descent to its ends (129 atoms): 41,521 s on 32 vCPUs (Intel Xeon).", "PBEsol single points in VASP, with and without spin, 2 runs (129 atoms): 4,979 to 4,981 s each on 16 vCPUs (Intel Xeon)."]}